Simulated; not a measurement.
{"material": "Fdd2 PtF₄(010) on P6₃/mmc MoTe₂(0001)", "family": "junctions of semiconductors and insulators", "design": {"substrate": "MoTe2", "film": "PtF4", "fit": 1}, "method": "One abrupt interface between two stoichiometric slabs in vacuum, at 0 K, with the film strained to the substrate. Each crystal was relaxed beforehand in r²SCAN+rVV10 in VASP. The learned potential PET-MAD ranked its faces and endings, and with D3 chose the arrangement, and but for a ferromagnet set the film's thinning and inner displacements and each slab's far face, which DFT holds as they are. r²SCAN+rVV10 in our DFT code (PAW, 480 eV, dipole correction) relaxed up to 6 Å on each side of the interface, and the same atoms of each slab alone, for up to three pairs of endings. The values are those of the pair with the highest work of separation less what its two cuts cost in the potential. Band edges are those of the unstrained bulk crystals in HSE06, plus any spin–orbit shift from r²SCAN in VASP, lined up by the atoms' potentials in each slab's middle, and followed to the interface along any field there.", "check_against_measurements": {"summary": "The valence offsets were compared with published measurements on 103 pairs, whatever face was measured, and the conduction offsets on 40, many of them derived from measured gaps. They were 0.91 and 0.93 eV off (root mean square). Half of the valence offsets were within 0.38 eV, but 19 missed by over 1 eV, and the worst by 3.9 eV. Sorted afterwards, those with a face that is said to be made neutral by a partly filled plane, or with a warning of a field, did no better than predicting no change, and those with a gap of over 6 eV were about 1.2 eV off. The work and the dipole are unchecked. About a fifth of the library was added after this comparison: most of its magnets, ordered alloys and semimetals, every crystal of over 24 atoms, and those with Pr, Nd or a noble gas.", "properties": {"valence offset": {"bar": "missed, with a mean error in a change of 0.92 eV, against a bar of 0.35 and 1.76 for predicting no change", "least_change_taken_as_resolved": "0.95 eV"}, "conduction offset": {"bar": "missed, with a mean error in a change of 0.70 eV, against a bar of 0.35 and 1.42 for predicting no change", "least_change_taken_as_resolved": "0.95 eV"}}}, "known_limit": "An outer plane is only partly filled on PtF₄(010) (which keeps F of a plane of F₂). Such a face's bare levels may be far from a real surface's, and so may the line-up where the crystals hardly bond. The comparison with measurements didn't count these among its partly filled polar planes.", "warnings": ["Nothing tests whether the two crystals would react, or whether this interface could be grown. Other faces, endings or oxygen contents can give very different values."], "caution": "Some of these results are doubtful; see the notes after them.", "substrate": {"formula": "MoTe2", "space_group": "P6_3/mmc", "lattice_lengths_A": [3.546, 3.546, 14.239], "face": "(0001)", "cells_in_the_ending": 1, "outer_planes_before_relaxing": "Te, Mo at 1.8 Å", "hse06_gap_eV": 1.21, "spin_orbit_coupling_included": true, "bare_ionisation_energy_eV": 5.14, "bare_electron_affinity_eV": 3.93}, "film": {"formula": "PtF4", "space_group": "Fdd2", "lattice_lengths_A": [9.236, 9.595, 5.534], "face": "(010)", "cells_in_the_ending": 1, "outer_planes_before_relaxing": "F, F at 0.8 Å, Pt at 1.6 Å, F₂ at 2.4 Å", "hse06_gap_eV": 3.3, "spin_orbit_coupling_included": true, "bare_ionisation_energy_eV": 11.7, "bare_electron_affinity_eV": 8.4}, "fit": "3 cells of PtF₄(010) on 7 of MoTe₂(0001), with [103] along [5-4-10], in 76.2 Å² and 204 atoms; the film is strained by +1.6% and −2.1% in the plane and +0.1% along its normal", "values": {"valence_offset_eV": -1.98, "conduction_offset_eV": 0.12, "work_of_separation_J_per_m2": 0.63, "shortest_distance_across_A": 2.74, "interface_dipole_eV": 4.59, "alignment": "between types I and II, as the two conduction edges are nearly level"}, "standard_errors": {}, "definitions": {"valence_offset_eV": "The film's valence edge less the substrate's.", "conduction_offset_eV": "The film's conduction edge less the substrate's.", "work_of_separation_J_per_m2": "The energy to part the interface into two relaxed slabs, with the film still strained.", "shortest_distance_across_A": "The shortest distance between an atom of the substrate and one of the film.", "interface_dipole_eV": "How far joining raises the film's levels against the substrate's, from where a common vacuum level puts them."}, "search": ["the learned potential PET-MAD, with D3's dispersion, relaxed 32 placings, and has a work of separation of 0.93 J/m² for this one", "MoTe₂ ends, before relaxing and in one cell of its face, in Te, Mo at 1.8 Å", "PtF₄ ends, before relaxing and in one cell of its face, in F, F at 0.8 Å, Pt at 1.6 Å, F₂ at 2.4 Å"], "other_endings": [], "bonding": "shortest distance across 2.74 Å (F–Te, the film's atom first); contacts within 1.17 times their covalent radii and 0.7 Å of both atoms' shortest: none", "structure": {"cell_A": [[-1.773, 9.212, 0.0], [-7.092, -6.142, 0.0], [0.0, 0.0, 60.48]], "symbols": "Te Mo Te Te Mo Te Te Mo Te Te Mo Te Te Mo Te Te Mo Te Te Mo Te Te Mo Te Te Mo Te Te Mo Te Te Mo Te Te Mo Te Te Mo Te Te Mo Te Te Mo Te Te Mo Te Te Mo Te Te Mo Te Te Mo Te Te Mo Te Te Mo Te Te Mo Te Te Mo Te Te Mo Te Te Mo Te Te Mo Te Te Mo Te Te Mo Te F F Pt F F F F Pt F F F F Pt F F F F Pt F F F F Pt F F F F Pt F F F F Pt F F F F Pt F F F F Pt F F F F Pt F F F F Pt F F F F Pt F F F F Pt F F F F Pt F F F F Pt F F F F Pt F F F F Pt F F F F Pt F F F F Pt F F F F Pt F F F F Pt F F F F Pt F F F F Pt F F F F Pt F F", "substrate_atoms": 84, "positions_from_the_learned_potential_A": [[-3.55, -2.05, 6.94], [-5.33, -1.02, 8.73], [-3.55, -2.05, 10.52], [-5.32, -1.02, 14.0], [-3.55, -2.05, 15.79], [-5.32, -1.02, 17.59], [-3.55, -2.05, 21.12], [-5.32, -1.02, 22.91], [-3.55, -2.05, 24.71], [-5.31, -1.04, 28.2], [-3.52, -2.04, 30.0], [-5.3, -1.01, 31.81], [-5.32, 1.02, 6.94], [-7.1, 2.05, 8.73], [-5.32, 1.02, 10.52], [-7.09, 2.05, 14.0], [-5.32, 1.02, 15.79], [-7.09, 2.05, 17.59], [-5.32, 1.02, 21.12], [-7.09, 2.05, 22.91], [-5.32, 1.02, 24.71], [-7.08, 2.06, 28.17], [-5.31, 1.01, 29.96], [-7.07, 2.08, 31.72], [-1.78, 1.02, 6.94], [-3.55, 2.05, 8.73], [-1.78, 1.02, 10.52], [-3.55, 2.05, 14.0], [-1.77, 1.02, 15.79], [-3.55, 2.05, 17.59], [-1.77, 1.02, 21.12], [-3.55, 2.05, 22.91], [-1.77, 1.02, 24.71], [-3.52, 2.02, 28.18], [-1.75, 1.02, 30.01], [-3.56, 2.05, 31.75], [-3.55, 4.09, 6.94], [-5.33, 5.12, 8.73], [-3.55, 4.09, 10.52], [-5.32, 5.12, 14.0], [-3.55, 4.09, 15.79], [-5.32, 5.12, 17.59], [-3.55, 4.09, 21.12], [-5.32, 5.12, 22.91], [-3.55, 4.09, 24.71], [-5.29, 5.14, 28.17], [-3.52, 4.08, 29.94], [-5.28, 5.09, 31.73], [-7.1, 4.09, 6.94], [-7.1, -4.09, 8.73], [-7.1, 4.09, 10.52], [-7.09, -4.09, 14.0], [-7.09, 4.09, 15.79], [-7.09, -4.09, 17.59], [-7.09, 4.09, 21.12], [-7.09, -4.09, 22.91], [-7.09, 4.09, 24.71], [-7.09, -4.08, 28.2], [-7.07, 4.12, 29.96], [-7.05, -4.09, 31.81], [-7.1, -2.05, 6.94], [-1.78, 5.12, 8.73], [-7.1, -2.05, 10.52], [-1.77, 5.12, 14.0], [-7.09, -2.05, 15.79], [-1.77, 5.12, 17.59], [-7.09, -2.05, 21.12], [-1.77, 5.12, 22.91], [-7.09, -2.05, 24.71], [-1.73, 5.12, 28.18], [-7.07, -2.05, 30.01], [-1.77, 5.12, 31.77], [-1.78, 7.17, 6.94], [-1.78, -1.02, 8.73], [-1.78, 7.16, 10.52], [-1.77, -1.02, 14.0], [-1.77, 7.17, 15.79], [-1.77, -1.02, 17.59], [-1.77, 7.17, 21.12], [-1.77, -1.02, 22.91], [-1.77, 7.17, 24.71], [-1.76, -1.02, 28.2], [-1.75, 7.16, 29.97], [-1.73, -1.04, 31.8], [-3.28, 6.53, 53.54], [-3.62, -0.71, 52.88], [-6.7, -4.79, 52.04], [-6.31, -0.81, 52.57], [-1.01, 2.58, 51.21], [-2.93, 4.36, 50.35], [-5.39, -3.33, 51.27], [-2.41, 2.45, 49.87], [-5.44, 4.79, 49.34], [-1.06, 3.35, 48.72], [-5.47, -2.34, 48.35], [-6.34, -4.83, 48.09], [-6.95, -3.28, 47.25], [-1.3, 1.97, 46.42], [-7.6, -1.53, 46.45], [-5.83, -3.59, 45.67], [-3.08, 4.02, 45.67], [-6.95, 3.88, 44.86], [-0.88, 3.37, 44.05], [-5.39, 4.88, 44.03], [-6.27, -4.85, 43.28], [-5.32, -2.25, 43.26], [-0.75, 0.3, 42.45], [-7.51, -1.61, 41.62], [-1.4, 2.05, 41.65], [-3.17, 4.09, 40.87], [-5.74, -3.66, 40.87], [-2.52, 2.35, 40.05], [-5.4, 4.89, 39.22], [-0.9, 3.3, 39.25], [-5.38, -2.38, 38.44], [-6.42, -5.01, 38.13], [-6.96, -3.27, 37.61], [-1.54, 2.23, 36.77], [-7.58, -1.4, 37.17], [-6.0, -3.63, 35.91], [-1.13, 4.46, 34.55], [-5.88, 5.03, 35.39], [-5.79, -0.79, 35.17], [-4.29, -2.87, 34.01], [-5.06, 1.41, 53.54], [-7.17, 3.39, 52.88], [-3.16, 5.44, 52.04], [-0.99, 0.22, 52.57], [-4.56, 6.67, 51.21], [-4.7, -0.76, 50.35], [-1.84, 6.9, 51.27], [-4.18, -2.67, 49.87], [-7.22, -0.33, 49.34], [-2.83, -1.77, 48.72], [-1.92, 7.9, 48.35], [-2.8, 5.41, 48.09], [-3.41, 6.96, 47.25], [-4.85, 6.07, 46.42], [-2.28, -0.51, 46.45], [-2.28, 6.65, 45.67], [-4.85, -1.1, 45.67], [-1.63, 4.91, 44.86], [-2.65, -1.74, 44.05], [-7.16, -0.24, 44.03], [-2.72, 5.39, 43.28], [-1.77, 7.98, 43.26], [-4.29, 4.4, 42.45], [-2.19, -0.59, 41.62], [-4.94, 6.14, 41.65], [-4.94, -1.03, 40.87], [-2.19, 6.58, 40.87], [-4.29, -2.77, 40.05], [-7.16, -0.23, 39.27], [-2.72, -1.79, 39.17], [-1.85, 7.83, 38.43], [-2.9, 5.29, 38.15], [-3.45, 7.0, 37.54], [-3.36, -2.79, 36.64], [-2.37, -0.4, 36.97], [-2.39, 6.61, 35.89], [-3.12, -0.29, 34.21], [-7.55, -0.23, 35.58], [-0.57, 0.19, 34.92], [-7.57, 0.85, 34.0], [-6.83, -3.71, 53.54], [-1.85, 4.41, 52.88], [-4.93, 0.33, 52.04], [-4.54, 4.31, 52.57], [-6.33, 1.56, 51.21], [-8.25, 3.34, 50.35], [-3.62, 1.79, 51.27], [-7.73, 1.43, 49.87], [-1.9, 0.69, 49.34], [-6.38, 2.33, 48.72], [-3.69, 2.78, 48.35], [-4.57, 0.29, 48.09], [-5.18, 1.84, 47.25], [-6.62, 0.95, 46.42], [-5.83, 3.58, 46.45], [-4.05, 1.53, 45.67], [-8.4, 3.0, 45.67], [-3.4, -0.21, 44.86], [-6.2, 2.35, 44.05], [-1.84, 0.78, 44.03], [-4.5, 0.27, 43.28], [-3.54, 2.87, 43.26], [-6.07, -0.72, 42.45], [-5.73, 3.51, 41.62], [-6.72, 1.02, 41.65], [-8.49, 3.07, 40.87], [-3.97, 1.46, 40.87], [-7.84, 1.33, 40.05], [-1.86, 0.79, 39.22], [-6.27, 2.32, 39.17], [-3.61, 2.75, 38.43], [-4.72, 0.2, 38.13], [-5.2, 1.93, 37.54], [-6.88, 1.36, 36.63], [-5.73, 3.8, 36.95], [-4.12, 1.66, 35.87], [-6.64, 3.75, 34.18], [-2.26, 0.88, 35.46], [-4.16, 4.54, 34.74], [-2.12, 2.16, 34.04]], "relaxed_positions_A": [[-3.55, -2.05, 6.94], [-5.33, -1.02, 8.73], [-3.55, -2.05, 10.52], [-5.32, -1.02, 14.0], [-3.55, -2.05, 15.79], [-5.32, -1.02, 17.59], [-3.55, -2.05, 21.12], [-5.32, -1.02, 22.91], [-3.55, -2.05, 24.71], [-5.31, -1.05, 28.11], [-3.53, -2.06, 29.9], [-5.31, -1.03, 31.72], [-5.32, 1.02, 6.94], [-7.1, 2.05, 8.73], [-5.32, 1.02, 10.52], [-7.09, 2.05, 14.0], [-5.32, 1.02, 15.79], [-7.09, 2.05, 17.59], [-5.32, 1.02, 21.12], [-7.09, 2.05, 22.91], [-5.32, 1.02, 24.71], [-7.08, 2.04, 28.09], [-5.32, 1.0, 29.87], [-7.08, 2.06, 31.66], [-1.78, 1.02, 6.94], [-3.55, 2.05, 8.73], [-1.78, 1.02, 10.52], [-3.55, 2.05, 14.0], [-1.77, 1.02, 15.79], [-3.55, 2.05, 17.59], [-1.77, 1.02, 21.12], [-3.55, 2.05, 22.91], [-1.77, 1.02, 24.71], [-3.53, 2.01, 28.1], [-1.76, 1.01, 29.91], [-3.57, 2.04, 31.68], [-3.55, 4.09, 6.94], [-5.33, 5.12, 8.73], [-3.55, 4.09, 10.52], [-5.32, 5.12, 14.0], [-3.55, 4.09, 15.79], [-5.32, 5.12, 17.59], [-3.55, 4.09, 21.12], [-5.32, 5.12, 22.91], [-3.55, 4.09, 24.71], [-5.3, 5.12, 28.09], [-3.52, 4.07, 29.85], [-5.28, 5.08, 31.65], [-7.1, 4.09, 6.94], [-7.1, -4.09, 8.73], [-7.1, 4.09, 10.52], [-7.09, -4.09, 14.0], [-7.09, 4.09, 15.79], [-7.09, -4.09, 17.59], [-7.09, 4.09, 21.12], [-7.09, -4.09, 22.91], [-7.09, 4.09, 24.71], [-7.1, -4.1, 28.11], [-7.08, 4.1, 29.86], [-7.06, -4.11, 31.72], [-7.1, -2.05, 6.94], [-1.78, 5.12, 8.73], [-7.1, -2.05, 10.52], [-1.77, 5.12, 14.0], [-7.09, -2.05, 15.79], [-1.77, 5.12, 17.59], [-7.09, -2.05, 21.12], [-1.77, 5.12, 22.91], [-7.09, -2.05, 24.71], [-1.74, 5.1, 28.09], [-7.08, -2.06, 29.9], [-1.78, 5.1, 31.69], [-1.78, 7.17, 6.94], [-1.78, -1.02, 8.73], [-1.78, 7.16, 10.52], [-1.77, -1.02, 14.0], [-1.77, 7.17, 15.79], [-1.77, -1.02, 17.59], [-1.77, 7.17, 21.12], [-1.77, -1.02, 22.91], [-1.77, 7.17, 24.71], [-1.76, -1.03, 28.12], [-1.76, 7.15, 29.88], [-1.74, -1.05, 31.71], [-3.27, 6.52, 53.57], [-3.6, -0.71, 52.9], [-6.68, -4.8, 52.06], [-6.29, -0.81, 52.59], [-1.0, 2.57, 51.24], [-2.91, 4.35, 50.37], [-5.37, -3.34, 51.3], [-2.39, 2.44, 49.89], [-5.43, 4.78, 49.36], [-1.04, 3.34, 48.75], [-5.45, -2.34, 48.37], [-6.33, -4.83, 48.11], [-6.94, -3.28, 47.28], [-1.28, 1.97, 46.45], [-7.59, -1.54, 46.47], [-5.81, -3.59, 45.69], [-3.06, 4.01, 45.7], [-6.93, 3.88, 44.88], [-0.86, 3.37, 44.08], [-5.37, 4.87, 44.06], [-6.25, -4.86, 43.3], [-5.3, -2.26, 43.28], [-0.73, 0.3, 42.48], [-7.49, -1.62, 41.64], [-1.38, 2.04, 41.67], [-3.15, 4.08, 40.89], [-5.72, -3.66, 40.9], [-2.5, 2.34, 40.08], [-5.37, 4.89, 39.26], [-0.9, 3.31, 39.3], [-5.36, -2.38, 38.47], [-6.42, -4.98, 38.17], [-6.98, -3.25, 37.65], [-1.58, 2.27, 36.83], [-7.62, -1.41, 37.22], [-6.03, -3.59, 35.95], [-1.15, 4.45, 34.65], [-5.91, 5.04, 35.47], [-5.8, -0.76, 35.31], [-4.31, -2.86, 34.12], [-5.04, 1.4, 53.57], [-7.15, 3.38, 52.9], [-3.14, 5.44, 52.06], [-0.98, 0.21, 52.59], [-4.54, 6.67, 51.24], [-4.68, -0.76, 50.37], [-1.83, 6.9, 51.3], [-4.17, -2.67, 49.89], [-7.2, -0.34, 49.36], [-2.82, -1.78, 48.75], [-1.9, 7.89, 48.37], [-2.78, 5.4, 48.11], [-3.39, 6.95, 47.28], [-4.83, 6.06, 46.45], [-2.27, -0.52, 46.47], [-2.26, 6.64, 45.69], [-4.84, -1.1, 45.7], [-1.61, 4.9, 44.88], [-2.63, -1.75, 44.08], [-7.14, -0.25, 44.06], [-2.71, 5.38, 43.3], [-1.75, 7.98, 43.28], [-4.28, 4.39, 42.48], [-2.17, -0.59, 41.64], [-4.93, 6.14, 41.67], [-4.92, -1.03, 40.89], [-2.18, 6.57, 40.9], [-4.27, -2.77, 40.08], [-7.12, -0.22, 39.29], [-2.71, -1.79, 39.23], [-1.81, 7.83, 38.45], [-2.89, 5.29, 38.17], [-3.45, 6.99, 37.58], [-3.41, -2.78, 36.71], [-2.39, -0.42, 37.07], [-2.4, 6.61, 35.91], [-3.05, -0.39, 34.38], [-7.58, -0.22, 35.63], [-0.54, 0.2, 35.16], [-7.56, 0.88, 34.09], [-6.81, -3.71, 53.57], [-1.83, 4.4, 52.9], [-4.91, 0.32, 52.06], [-4.52, 4.31, 52.59], [-6.31, 1.55, 51.24], [-8.23, 3.33, 50.37], [-3.6, 1.78, 51.3], [-7.71, 1.42, 49.89], [-1.88, 0.69, 49.36], [-6.36, 2.32, 48.75], [-3.68, 2.78, 48.37], [-4.55, 0.29, 48.11], [-5.16, 1.83, 47.28], [-6.6, 0.94, 46.45], [-5.81, 3.58, 46.47], [-4.04, 1.53, 45.69], [-8.38, 2.99, 45.7], [-3.39, -0.22, 44.88], [-6.18, 2.34, 44.08], [-1.82, 0.78, 44.06], [-4.48, 0.26, 43.3], [-3.53, 2.86, 43.28], [-6.05, -0.73, 42.48], [-5.72, 3.5, 41.64], [-6.7, 1.02, 41.67], [-8.47, 3.06, 40.89], [-3.95, 1.46, 40.9], [-7.82, 1.32, 40.08], [-1.82, 0.8, 39.26], [-6.27, 2.31, 39.21], [-3.59, 2.75, 38.47], [-4.69, 0.22, 38.16], [-5.2, 1.92, 37.56], [-6.91, 1.38, 36.67], [-5.76, 3.77, 37.01], [-4.13, 1.65, 35.9], [-6.65, 3.74, 34.3], [-2.26, 0.86, 35.56], [-4.17, 4.55, 34.9], [-2.11, 2.11, 34.14]], "largest_force_eV_per_A": 0.153}, "notes_on_the_results": {"warnings": ["Alone, the slab of PtF₄ has states deep in its gap, as a face that isn't fully reconstructed does. Its bare levels, the dipole and the work may therefore be far from a real surface's.", "The joined cell has next to no gap in r²SCAN, so the offsets depend on how the states there are filled.", "The interface has rearranged, moving an atom of F in PtF₄ by 3.1 Å. The work includes that, and another search could end elsewhere."]}, "run_times": ["structure search with the learned potential PET-MAD and D3 (204 atoms): 757 s on 16 vCPUs (AMD EPYC).", "r²SCAN+rVV10 potentials and edges of a bulk crystal in our DFT code, 2 runs (6 to 10 atoms): 4 to 12 s each on 16 vCPUs (AMD EPYC).", "HSE06 band edges of a bulk crystal in our DFT code, 2 runs (6 to 10 atoms): 19 to 31 s each on 16 vCPUs (AMD EPYC, Intel Xeon).", "r²SCAN+rVV10 relaxation of a slab in our DFT code, 3 runs (84 to 204 atoms): 38 to 1,197 s each on 16 vCPUs (AMD EPYC).", "r²SCAN+rVV10 single point of a slab in our DFT code (204 atoms): 448 s on 60 vCPUs (AMD EPYC).", "r²SCAN+rVV10 single point of a slab in our DFT code, 2 runs (84 to 120 atoms): 111 to 122 s each on 16 vCPUs (AMD EPYC)."]}